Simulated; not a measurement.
{"material": "P-3m1 TiS₂(0001) on P6₃mc MgTe(10-10)", "family": "junctions of semiconductors and insulators", "design": {"substrate": "MgTe", "film": "TiS2", "fit": 1}, "method": "One abrupt interface between two stoichiometric slabs in vacuum, at 0 K, with the film strained to the substrate. Indices are on the axes of each space group's standard setting. Each crystal was relaxed beforehand in r²SCAN+rVV10 in VASP. The learned potential PET-MAD ranked its faces and endings, and with D3 chose the arrangement, and but for magnetic metals and some other magnets set the film's thinning and inner displacements and each slab's far face, which DFT holds as they are. r²SCAN+rVV10 in our DFT code (PAW, 480 eV, dipole correction) relaxed up to 6 Å on each side of the interface, and the same atoms of each slab alone, for up to three pairs of endings. The values are those of the pair with the highest work of separation less the cost of its two cuts, which is the potential's less what the bare slabs gain in DFT. Band edges are those of the unstrained bulk crystals in HSE06, plus any spin–orbit shift from r²SCAN in VASP, lined up by the atoms' potentials in each slab's middle, and followed to the interface along any field there.", "check_against_measurements": {"summary": "The valence offsets were compared with published measurements on 103 pairs, whatever face was measured, and the conduction offsets on 40, many of them derived from measured gaps. They were 0.91 and 0.93 eV off (root mean square). Half of the valence offsets were within 0.38 eV, but 19 missed by over 1 eV, and the worst by 3.9 eV. Sorted afterwards, those with a face that is said to be made neutral by a partly filled plane, or with a warning of a field, did no better than predicting no change, and those with a gap of over 6 eV were about 1.2 eV off. The work and the dipole are unchecked. About a fifth of the library was added after this comparison: most of its magnets, ordered alloys and semimetals, every crystal of over 24 atoms, and those with Pr, Nd or a noble gas.", "properties": {"valence offset": {"bar": "missed, with a mean error in a change of 0.92 eV, against a bar of 0.35 and 1.76 for predicting no change", "least_change_taken_as_resolved": "0.95 eV"}, "conduction offset": {"bar": "missed, with a mean error in a change of 0.70 eV, against a bar of 0.35 and 1.42 for predicting no change", "least_change_taken_as_resolved": "0.95 eV"}}}, "warnings": ["Nothing tests how far the two crystals would react in time, or whether this interface could be grown. Other faces, endings or oxygen contents can give very different values."], "caution": "Some of these results are doubtful; see the notes after them.", "substrate": {"formula": "MgTe", "space_group": "P6_3mc", "lattice_lengths_A": [4.554, 4.554, 7.436], "face": "(10-10)", "cells_in_the_ending": 1, "outer_planes_before_relaxing": "MgTe, MgTe at 1.3 Å", "on_the_relaxed_bare_face": "each element's outermost atom lies at a depth of 0.0 Å for Te and 0.9 Å for Mg", "hse06_gap_eV": 3.11, "r2scan_rvv10_gap_without_spin_orbit_coupling_eV": 3.15, "spin_orbit_coupling_included": true, "bare_ionisation_energy_eV": 6.28, "bare_electron_affinity_eV": 3.16}, "film": {"formula": "TiS2", "space_group": "P-3m1", "lattice_lengths_A": [3.412, 3.412, 5.724], "face": "(0001)", "cells_in_the_ending": 1, "outer_planes_before_relaxing": "S, Ti at 1.4 Å, S at 2.8 Å", "on_the_relaxed_bare_face": "each element's outermost atom lies at a depth of 0.0 Å for S and 1.4 Å for Ti", "note": "The lattice lengths are the unstrained crystal's, and the bare levels the strained film's.", "hse06_gap_eV": 0.61, "r2scan_rvv10_gap_without_spin_orbit_coupling_eV": 0.12, "spin_orbit_coupling_included": false, "bare_ionisation_energy_eV": 6.14, "bare_electron_affinity_eV": 5.53}, "fit": "7 cells of TiS₂(0001) on 2 of MgTe(10-10), with [1-540] along [1-21-3], in 67.7 Å² and 124 atoms; the film is strained by +0.9% and −4.9% in the plane and +2.1% along its normal", "values": {"valence_offset_eV": 0.4, "conduction_offset_eV": -2.1, "work_of_separation_J_per_m2": 0.38, "shortest_distance_across_A": 2.52, "interface_dipole_eV": 0.27, "alignment": "straddling (type I), with the lower conduction edge in TiS₂ and the higher valence edge in TiS₂"}, "standard_errors": {}, "definitions": {"valence_offset_eV": "The film's valence edge less the substrate's.", "conduction_offset_eV": "The film's conduction edge less the substrate's.", "work_of_separation_J_per_m2": "The energy to part the interface into two relaxed slabs, with the film still strained.", "shortest_distance_across_A": "The shortest distance between an atom of the substrate and one of the film.", "interface_dipole_eV": "How far joining raises the film's levels against the substrate's, from where a common vacuum level puts them."}, "search": ["the learned potential PET-MAD, with D3's dispersion, relaxed 32 placings, and has a work of separation of 0.47 J/m² for this one", "MgTe ends, before relaxing and in one cell of its face, in MgTe, MgTe at 1.3 Å", "TiS₂ ends, before relaxing and in one cell of its face, in S, Ti at 1.4 Å, S at 2.8 Å"], "other_endings": [], "bonding": "shortest distance across 2.52 Å (S–Mg, the film's atom first); contacts within 1.17 times their covalent radii and 0.7 Å of both atoms' shortest: S–Mg 4.4 per nm² at 2.52–2.72 Å", "structure": {"cell_A": [[4.554, 7.436, 0.0], [-4.554, 7.436, 0.0], [0.0, 0.0, 53.76]], "symbols": "Mg Te Mg Te Mg Te Mg Te Mg Te Mg Te Mg Te Mg Te Mg Te Mg Te Mg Te Mg Te Mg Te Mg Te Mg Te Mg Te Mg Te Mg Te Mg Te Mg Te S Ti S S Ti S S Ti S S Ti S S Ti S S Ti S S Ti S S Ti S S Ti S S Ti S S Ti S S Ti S S Ti S S Ti S S Ti S S Ti S S Ti S S Ti S S Ti S S Ti S S Ti S S Ti S S Ti S S Ti S S Ti S S Ti S S Ti S S Ti S", "substrate_atoms": 40, "positions_from_the_learned_potential_A": [[0.0, 6.94, 7.68], [-0.0, 11.86, 6.82], [2.28, 3.75, 8.25], [-2.27, 8.32, 8.38], [-2.28, 7.42, 11.04], [2.28, 4.64, 10.95], [0.0, 3.74, 12.3], [0.0, 0.95, 12.3], [-0.0, 7.46, 14.92], [-0.0, 12.1, 14.92], [2.28, 3.74, 16.24], [-2.28, 8.38, 16.24], [-2.28, 7.46, 18.87], [2.28, 4.66, 18.87], [-0.01, 3.8, 20.29], [0.01, 1.02, 20.03], [0.05, 7.49, 22.72], [0.09, 12.2, 22.86], [2.3, 3.89, 24.04], [-2.23, 8.6, 23.72], [0.0, 14.38, 7.68], [-0.0, 4.42, 6.82], [-2.28, 3.75, 8.25], [2.28, 8.32, 8.38], [2.28, 7.42, 11.04], [-2.28, 4.64, 10.95], [0.0, 11.17, 12.3], [0.0, 8.38, 12.3], [-0.0, 0.02, 14.92], [-0.0, 4.66, 14.92], [-2.28, 3.74, 16.24], [2.28, 8.38, 16.24], [2.28, 7.46, 18.87], [-2.28, 4.66, 18.87], [0.01, 11.22, 20.26], [-0.0, 8.43, 20.07], [0.03, 0.1, 22.67], [-0.09, 4.74, 22.92], [-2.31, 3.8, 24.51], [2.31, 8.59, 23.71], [-1.62, 10.0, 46.94], [-0.3, 11.4, 45.5], [0.37, 9.62, 44.07], [-1.55, 9.95, 41.12], [-0.23, 11.36, 39.69], [0.43, 9.57, 38.25], [-1.55, 9.95, 35.28], [-0.23, 11.36, 33.84], [0.43, 9.57, 32.41], [-1.47, 9.91, 29.46], [-0.1, 11.27, 28.04], [0.52, 9.5, 26.59], [0.98, 7.88, 46.94], [2.3, 9.27, 45.5], [2.97, 7.5, 44.07], [1.06, 7.83, 41.12], [2.37, 9.23, 39.69], [3.04, 7.45, 38.25], [1.06, 7.83, 35.28], [2.37, 9.23, 33.84], [3.04, 7.45, 32.41], [1.12, 7.75, 29.49], [2.45, 9.14, 28.09], [3.1, 7.4, 26.62], [-2.27, 6.81, 46.94], [-0.95, 8.21, 45.5], [-0.29, 6.43, 44.07], [-2.2, 6.76, 41.12], [-0.88, 8.17, 39.69], [-0.22, 6.39, 38.25], [-2.2, 6.76, 35.28], [-0.88, 8.17, 33.84], [-0.22, 6.39, 32.41], [-2.13, 6.69, 29.47], [-0.8, 8.1, 28.06], [-0.15, 6.33, 26.58], [0.33, 4.69, 46.94], [1.65, 6.09, 45.5], [2.32, 4.31, 44.07], [0.41, 4.64, 41.12], [1.72, 6.04, 39.69], [2.39, 4.26, 38.25], [0.41, 4.64, 35.28], [1.72, 6.04, 33.84], [2.39, 4.26, 32.41], [0.5, 4.57, 29.47], [1.81, 6.0, 28.02], [2.46, 4.2, 26.54], [1.63, 11.06, 46.94], [-1.6, 5.02, 45.5], [-0.94, 3.25, 44.07], [1.71, 11.01, 41.12], [-1.53, 4.98, 39.69], [-0.87, 3.2, 38.25], [1.71, 11.01, 35.28], [-1.53, 4.98, 33.84], [-0.87, 3.2, 32.41], [1.78, 10.96, 29.48], [-1.4, 4.93, 28.09], [-0.8, 3.13, 26.58], [-0.32, 1.5, 46.94], [1.0, 2.9, 45.5], [-2.89, 8.56, 44.07], [-0.24, 1.45, 41.12], [1.07, 2.86, 39.69], [-2.82, 8.51, 38.25], [-0.24, 1.45, 35.28], [1.07, 2.86, 33.84], [-2.82, 8.51, 32.41], [-0.17, 1.38, 29.47], [1.16, 2.76, 28.04], [-2.73, 8.43, 26.64], [-0.97, 13.19, 46.94], [-4.21, 7.15, 45.5], [1.02, 12.81, 44.07], [-0.9, 13.14, 41.12], [-4.13, 7.11, 39.69], [1.08, 12.76, 38.25], [-0.9, 13.14, 35.28], [-4.13, 7.11, 33.84], [1.08, 12.76, 32.41], [-0.82, 13.05, 29.44], [-4.06, 7.04, 28.02], [1.21, 12.68, 26.54]], "relaxed_positions_A": [[0.0, 6.94, 7.68], [-0.0, 11.86, 6.82], [2.28, 3.75, 8.25], [-2.27, 8.32, 8.38], [-2.28, 7.42, 11.04], [2.28, 4.64, 10.95], [0.0, 3.74, 12.3], [0.0, 0.95, 12.3], [0.0, 7.46, 14.92], [0.0, 12.1, 14.92], [2.28, 3.74, 16.24], [-2.28, 8.38, 16.24], [-2.28, 7.46, 18.87], [2.28, 4.66, 18.87], [-0.01, 3.8, 20.25], [0.01, 1.01, 20.08], [0.03, 7.45, 22.75], [0.11, 12.13, 22.87], [2.29, 3.93, 24.05], [-2.26, 8.59, 23.79], [0.0, 14.38, 7.68], [-0.0, 4.42, 6.82], [-2.28, 3.75, 8.25], [2.28, 8.32, 8.38], [2.28, 7.42, 11.04], [-2.28, 4.64, 10.95], [0.0, 11.17, 12.3], [0.0, 8.38, 12.3], [0.0, 0.02, 14.92], [0.0, 4.66, 14.92], [-2.28, 3.74, 16.24], [2.28, 8.38, 16.24], [2.28, 7.46, 18.87], [-2.28, 4.66, 18.87], [0.01, 11.2, 20.22], [-0.01, 8.41, 20.13], [0.03, 0.02, 22.66], [-0.11, 4.7, 22.93], [-2.3, 3.77, 24.52], [2.32, 8.49, 23.78], [-1.6, 9.99, 46.91], [-0.28, 11.39, 45.47], [0.39, 9.61, 44.04], [-1.52, 9.94, 41.09], [-0.21, 11.35, 39.66], [0.46, 9.56, 38.22], [-1.52, 9.94, 35.25], [-0.21, 11.35, 33.81], [0.46, 9.56, 32.38], [-1.46, 9.92, 29.45], [-0.09, 11.3, 28.06], [0.53, 9.52, 26.61], [1.01, 7.86, 46.91], [2.32, 9.26, 45.47], [2.99, 7.49, 44.04], [1.08, 7.81, 41.09], [2.39, 9.22, 39.66], [3.06, 7.44, 38.22], [1.08, 7.81, 35.25], [2.39, 9.22, 33.81], [3.06, 7.44, 32.38], [1.12, 7.76, 29.49], [2.45, 9.16, 28.1], [3.09, 7.42, 26.6], [-2.25, 6.8, 46.91], [-0.93, 8.2, 45.47], [-0.26, 6.42, 44.04], [-2.17, 6.75, 41.09], [-0.86, 8.16, 39.66], [-0.19, 6.38, 38.22], [-2.17, 6.75, 35.25], [-0.86, 8.16, 33.81], [-0.19, 6.38, 32.38], [-2.13, 6.7, 29.46], [-0.81, 8.12, 28.06], [-0.14, 6.34, 26.59], [0.36, 4.68, 46.91], [1.67, 6.08, 45.47], [2.34, 4.3, 44.04], [0.43, 4.63, 41.09], [1.74, 6.03, 39.66], [2.41, 4.25, 38.22], [0.43, 4.63, 35.25], [1.74, 6.03, 33.81], [2.41, 4.25, 32.38], [0.52, 4.57, 29.47], [1.81, 6.02, 28.02], [2.47, 4.21, 26.55], [1.66, 11.05, 46.91], [-1.58, 5.01, 45.47], [-0.91, 3.24, 44.04], [1.73, 11.0, 41.09], [-1.51, 4.97, 39.66], [-0.85, 3.19, 38.22], [1.73, 11.0, 35.25], [-1.51, 4.97, 33.81], [-0.85, 3.19, 32.38], [1.79, 10.97, 29.49], [-1.39, 4.96, 28.1], [-0.79, 3.15, 26.59], [-0.3, 1.49, 46.91], [1.02, 2.89, 45.47], [-2.87, 8.55, 44.04], [-0.22, 1.44, 41.09], [1.09, 2.85, 39.66], [-2.8, 8.5, 38.22], [-0.22, 1.44, 35.25], [1.09, 2.85, 33.81], [-2.8, 8.5, 32.38], [-0.17, 1.4, 29.45], [1.17, 2.76, 28.03], [-2.71, 8.45, 26.62], [-0.95, 13.18, 46.91], [-4.18, 7.14, 45.47], [1.04, 12.8, 44.04], [-0.87, 13.13, 41.09], [-4.11, 7.1, 39.66], [1.11, 12.75, 38.22], [-0.87, 13.13, 35.25], [-4.11, 7.1, 33.81], [1.11, 12.75, 32.38], [-0.8, 13.08, 29.44], [-4.08, 7.07, 27.97], [1.21, 12.68, 26.55]], "largest_force_eV_per_A": 0.019}, "notes_on_the_results": {"warnings": ["Alone, the slab of TiS₂ has states deep in its gap, as a face that isn't fully reconstructed does. Its bare levels, the dipole and the work may therefore be far from a real surface's, and so may the line-up where the crystals hardly bond.", "The joined cell has next to no gap in r²SCAN, so the offsets depend on how the states there are filled."]}, "run_times": ["structure search with the learned potential PET-MAD and D3 (124 atoms): 148 s on 16 vCPUs (AMD EPYC).", "r²SCAN+rVV10 potentials and edges of a bulk crystal in our DFT code, 2 runs (3 to 4 atoms): 9 to 13 s each on 16 vCPUs (AMD EPYC, Intel Xeon).", "HSE06 band edges of a bulk crystal in our DFT code, 2 runs (3 to 4 atoms): 11 to 12 s each on 16 vCPUs (AMD EPYC, Intel Xeon).", "r²SCAN+rVV10 relaxation of a slab in our DFT code, 3 runs (40 to 124 atoms): 19 to 308 s each on 16 vCPUs (AMD EPYC).", "r²SCAN+rVV10 single point of a slab in our DFT code, 3 runs (40 to 124 atoms): 36 to 583 s each on 16 vCPUs (AMD EPYC, Intel Xeon)."]}